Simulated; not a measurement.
{"reaction": "Ir(CH2CHCH2)(CO)3 + BH3 → IrH(CO)3 + BH2CH2CHCH2", "what": "Exchange of ligands in the gas: CH2CHCH2 on Ir changes places with H on the B of BH3.", "abbreviations": {"CH2CHCH2": "allyl"}, "about": "One reaction of two uncharged molecules in the gas. The first is a precursor for atomic layer or chemical vapour deposition, a fragment of one or the product of its earlier exchanges, and the other a co-reactant, etchant, by-product or radical that it may meet. Such reactions run where doses overlap, and are only analogues of those on a surface. The reaction was listed by rule, so the same pair may react faster in another way, and its molecules may never have been made. Each is taken as a monomer, though some, such as BH3 and many of Al's, dimerise. Formulas show which atoms are joined, and no multiple bonds.", "method": {"program": "PySCF 2.15.1, in Gaussian basis sets with density fitting. Elements beyond Kr have scalar-relativistic core potentials, and lighter ones no relativity.", "search": "The learned potential OrbMol-v2 searched each molecule's shapes, conformers and spins. It sought the path from random guesses with the bonds half made, and by drawing the free molecules together, and followed each saddle down on both sides. Isomers of one complex are taken to interconvert freely.", "structures": "The lowest few forms of each molecule and the lowest path's saddles were relaxed in ωB97X-D3(BJ), in def2-TZVP with def2-SVP on C and H. So were that path's intermediates, and the reactants' complex and the deepest one where the potential binds them by over 34 kJ/mol, in one whole spin. That functional also gave the harmonic vibrations (by finite differences), the dipoles, the Mayer bond orders and the Hirshfeld charges, whose free atoms are spherical, spin-restricted Hartree–Fock ones.", "energies": "Single points on those structures in def2-TZVPD, with no counterpoise correction. ωB97M-V is the main method, and each molecule has the spin that is lowest in it. Open shells are unrestricted, and so is a singlet saddle, pair's complex or molecule with a partly filled d shell, where ωB97X-D3(BJ) finds that lower. Those states were tested for stability only in that functional, from which the others start. The d⁰ molecules of Cr, Ru and Os were tested too, unless a doubt says otherwise, but are taken as open shells only where all four functionals prefer that by 8 kJ/mol or more, since exact exchange favours it. Other singlet molecules are restricted and untested. r²SCAN has no exact exchange, and usually puts barriers too low. Spin–orbit coupling is left out, but for the levels of free O, OH and halogen atoms, which are from separate first-order PBE0 runs in our DFT code.", "CCSD(T)": "On restricted Hartree–Fock orbitals with a frozen core, in def2-TZVPP, plus MP2's change on going to def2-QZVPP. It isn't extrapolated to a complete basis. Transition metals' outer s and p shells, and the d shells of Ga to Br and In to I, are correlated in these valence bases with no counterpoise correction, which overbinds their saddles and complexes (by up to 26 kJ/mol, or 39%, in a few tests in MP2).", "thermal_terms": "Ideal gases at 1 bar, of rigid rotors with unscaled harmonic vibrations, each in one conformer. The entropy of modes under about 100 cm⁻¹ is damped by Grimme's formula. All the methods share these terms.", "rates": "Transition-state theory from the free reactants over each saddle, with Eckart's tunnelling. That is in series with their meeting, as hard spheres 5 Å across, and with the products' parting, by detailed balance with such a meeting (or for a single product, with its falling apart at kT/h). They're forward rates, in the limit of high pressure, with any complex in a steady state. An error of 10 kJ/mol changes one eightfold at 300 °C. The shared entropies' error can be tenfold too, and isn't in the spread."}, "known_errors": ["Against measurements on small molecules, ωB97M-V missed three of our five marks. Its reaction enthalpies are off by 7 kJ/mol on average (8%) in 27 cases with no transition metal, which passed, and by 20 (24%) in 14 with one, which missed. Its 16 rates of abstraction are off threefold on average, which passed. Its 12 other rates are off twentyfold, and their changes between like cases by 106%, which missed. The worst are its only two of transition metals: Ti(NMe2)4 with NH3 is ten million times too slow, for no known reason, and Fe(CO)4 with H2, which changes spin, 20,000 times too fast. Its 20 activation energies are off by 7 kJ/mol (42%), which missed. In that order CCSD(T), which lacks that Ti case, is off by 6%, 16%, elevenfold, eightfold and 21%. Four more cases have no calculated rate. Nearly all the rates are of silanes and germanes, and none is of Mo, W, Ru, Rh or Ir, nor of an exchange between centres, a silylation, an addition to an oxo or a transfer of O.", "In 47 random cases with a rate, most of them small, a separate search from other random starts gave one over ten times higher in 1 (2%), by 300,000 times, and over ten times lower in 2.", "DFT refines only the potential's lowest saddle for a stage, unless that fails. "], "molecules": {"Ir(CH2CHCH2)(CO)3": {"spin": "singlet", "reacting_bonds": ["Ir–C 2.13 Å, order 0.48; summed over that group's 3 donor atoms, 1.79"], "charges_e": ["Ir +0.07"], "dipole_D": 1.85, "symmetry_number": 1}, "BH3": {"spin": "singlet", "reacting_bonds": ["B–H 1.20 Å, order 0.98"], "charges_e": ["B +0.18"], "dipole_D": 0.0, "symmetry_number": 6}, "IrH(CO)3": {"spin": "singlet", "reacting_bonds": ["Ir–H 1.65 Å, order 0.78"], "charges_e": ["Ir -0.10"], "dipole_D": 0.53, "symmetry_number": 2}, "BH2CH2CHCH2": {"spin": "singlet", "reacting_bonds": ["B–C 1.57 Å, order 1.07"], "charges_e": ["B +0.10"], "dipole_D": 1.34, "symmetry_number": 1}}, "reaction_enthalpy_at_298_K_kJ_mol": {"ωB97M-V": -6.9, "PW6B95-D3(BJ)": -16.5, "PBE0-D3(BJ)": -9.3, "r²SCAN-D4": -7.9, "CCSD(T)": 8.6, "range": "25.1 kJ/mol, 255% of their mean size", "signs": "differ"}, "of_which_zero_point_kJ_mol": 3.4, "reaction_entropy_at_298_K_J_mol_K": 46.9, "ωB97M-V_reaction_free_energy_at_1_bar_kJ_mol": {"100 °C": -24.7, "200 °C": -29.8, "300 °C": -34.9, "400 °C": -40.0}, "paths": [{"whole_spin": "singlet", "tries": 176, "path": "The lowest found. A lower one may exist.", "stages": [{"imaginary_mode_cm-1": "260i", "enthalpy_over_the_free_reactants_at_298_K_kJ_mol": {"ωB97M-V": 36.4, "PW6B95-D3(BJ)": 26.5, "PBE0-D3(BJ)": 30.3, "r²SCAN-D4": 27.5, "range": "9.9 kJ/mol, 33% of their mean size", "signs": "agree"}, "of_which_zero_point_kJ_mol": 3.4, "entropy_at_298_K_J_mol_K": -119.6, "parting": ["Ir–C 2.16 Å, order 0.73; summed over that group's 3 donor atoms, 0.78", "B–H 1.22 Å, order 0.94"], "forming": ["Ir–H 2.33 Å, order 0.00", "B–C 2.75 Å, order 0.08"], "other_bonds_between_the_two": ["Ir–B 2.57 Å, order 0.20"], "charge_on_the_first_reactants_atoms_e": 0.16, "structure_Å": "Ir 0.00 0.00 0.00; C -0.68 -1.81 -0.98; H -1.49 -2.28 -0.40; H 0.19 -2.49 -0.90; C -1.09 -1.69 -2.41; H -2.06 -1.21 -2.59; C -0.38 -2.10 -3.46; H -0.74 -1.97 -4.49; H 0.60 -2.59 -3.34; C 0.45 -1.20 1.43; O 0.76 -1.97 2.21; C 0.03 0.86 -1.74; O 0.13 1.35 -2.76; C 0.70 1.56 0.91; O 1.11 2.47 1.46; B -2.53 -0.29 0.37; H -2.64 -1.08 1.26; H -2.09 0.82 0.61; H -3.12 -0.46 -0.65"}], "lowest_complexes_found": [{"what": "the products' complex", "enthalpy_over_the_free_reactants_at_298_K_kJ_mol": {"ωB97M-V": -97.7, "PW6B95-D3(BJ)": -89.8, "PBE0-D3(BJ)": -101.9, "r²SCAN-D4": -95.2, "range": "12.1 kJ/mol, 13% of their mean size", "signs": "agree"}, "entropy_at_298_K_J_mol_K": -150.4, "parting": ["Ir–C 2.18 Å, order 0.61; summed over that group's 3 donor atoms, 1.13", "B–H 3.53 Å, order 0.00"], "forming": ["Ir–H 1.62 Å, order 0.81", "B–C 1.58 Å, order 1.04"], "other_bonds_between_the_two": ["C–B 2.23 Å, order 0.16"], "charge_on_the_first_reactants_atoms_e": 0.17}, {"what": "the reactants' complex", "enthalpy_over_the_free_reactants_at_298_K_kJ_mol": {"ωB97M-V": -50.3, "PW6B95-D3(BJ)": -50.2, "PBE0-D3(BJ)": -53.4, "r²SCAN-D4": -48.4, "range": "5.0 kJ/mol, 10% of their mean size", "signs": "agree"}, "entropy_at_298_K_J_mol_K": -154.2, "parting": ["Ir–C 2.16 Å, order 0.42; summed over that group's 3 donor atoms, 1.75", "B–H 1.21 Å, order 1.00"], "forming": ["Ir–H 2.99 Å, order 0.00", "B–C 3.45 Å, order 0.00"], "other_bonds_between_the_two": ["Ir–B 2.52 Å, order 0.20"], "charge_on_the_first_reactants_atoms_e": 0.4}]}], "rates": {"°C": [100, 200, 300, 400], "log10_rate_constant_cm3_per_molecule_and_s": {"ωB97M-V": [-17.8, -16.6, -15.7, -15.1], "PW6B95-D3(BJ)": [-16.4, -15.5, -14.8, -14.3], "PBE0-D3(BJ)": [-16.9, -15.9, -15.2, -14.6], "r²SCAN-D4": [-16.5, -15.6, -14.9, -14.4], "range": [1.4, 1.1, 0.9, 0.8]}, "ωB97M-V_log10_chance_per_collision": [-8.6, -7.4, -6.6, -6.0], "ωB97M-V_limited_at_300_°C_by": "a saddle", "ωB97M-V_tunnelling_factor_at_the_highest_saddle": [1.0, 1.0, 1.0, 1.0]}, "doubts": ["Some of these results are doubtful; see the notes after them."], "notes_on_the_results": {"doubts": ["DFT didn't confirm the potential's lowest saddle for a stage of the singlet path, so the one given is from its next, which was up to 39 kJ/mol higher."]}, "run_times": ["search over shapes, conformers and spins, with the learned potential OrbMol-v2, 4 runs (4 to 15 atoms): 12 to 67 s each on 4 vCPUs (AMD EPYC, Intel Xeon).", "ωB97X-D3(BJ) relaxations and vibrations, and single points in four functionals, in PySCF (15 atoms): 1,408 s on 8 vCPUs (AMD EPYC).", "ωB97X-D3(BJ) relaxations and vibrations, and single points in four functionals, in PySCF, 2 runs (4 to 11 atoms): 14 to 222 s each on 4 vCPUs (AMD EPYC, Intel Xeon).", "ωB97X-D3(BJ) relaxations and vibrations, and single points in four functionals, in PySCF (8 atoms): 1,010 s on 16 vCPUs (AMD EPYC).", "search for a reaction's path, with the learned potential OrbMol-v2, 2 runs (19 atoms): 596 to 757 s each on 16 vCPUs (AMD EPYC, Intel Xeon).", "ωB97X-D3(BJ) saddle search and vibrations, and single points in four functionals, in PySCF (19 atoms): 6,785 s on 8 vCPUs (AMD EPYC).", "ωB97X-D3(BJ) relaxation of a complex, its vibrations, and single points in four functionals, in PySCF, 2 runs (19 atoms): 1,832 to 1,969 s each on 8 vCPUs (AMD EPYC).", "CCSD(T) in a triple-zeta basis, and MP2 in that and a quadruple-zeta one, in PySCF (15 atoms): 4,898 s on 32 vCPUs (AMD EPYC).", "CCSD(T) in a triple-zeta basis, and MP2 in that and a quadruple-zeta one, in PySCF (4 atoms): 5 s on 4 vCPUs (AMD EPYC).", "CCSD(T) in a triple-zeta basis, and MP2 in that and a quadruple-zeta one, in PySCF (8 atoms): 777 s on 16 vCPUs (Intel Xeon).", "CCSD(T) in a triple-zeta basis, and MP2 in that and a quadruple-zeta one, in PySCF (11 atoms): 140 s on 8 vCPUs (Intel Xeon)."]}